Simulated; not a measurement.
{"material": "Fm-3m K₂PtCl₆(110) on F-43m ZnSe(110)", "family": "junctions of semiconductors and insulators", "design": {"substrate": "ZnSe", "film": "K2PtCl6", "fit": 1}, "method": "One abrupt interface between two stoichiometric slabs in vacuum, at 0 K, with the film strained to the substrate. Indices are on the axes of each space group's standard setting. Each crystal was relaxed beforehand in r²SCAN+rVV10 in VASP. The learned potential PET-MAD ranked its faces and endings, and with D3 chose the arrangement, and but for magnetic metals and some other magnets set the film's thinning and inner displacements and each slab's far face, which DFT holds as they are. r²SCAN+rVV10 in our DFT code (PAW, 480 eV, dipole correction) relaxed up to 6 Å on each side of the interface, and the same atoms of each slab alone, for up to three pairs of endings. The values are those of the pair with the highest work of separation less the cost of its two cuts, which is the potential's less what the bare slabs gain in DFT. Band edges are those of the unstrained bulk crystals in HSE06, plus any spin–orbit shift from r²SCAN in VASP, lined up by the atoms' potentials in each slab's middle, and followed to the interface along any field there.", "check_against_measurements": {"summary": "The valence offsets were compared with published measurements on 103 pairs, whatever face was measured, and the conduction offsets on 40, many of them derived from measured gaps. They were 0.91 and 0.93 eV off (root mean square). Half of the valence offsets were within 0.38 eV, but 19 missed by over 1 eV, and the worst by 3.9 eV. Sorted afterwards, those with a face that is said to be made neutral by a partly filled plane, or with a warning of a field, did no better than predicting no change, and those with a gap of over 6 eV were about 1.2 eV off. The work and the dipole are unchecked. About a fifth of the library was added after this comparison: most of its magnets, ordered alloys and semimetals, every crystal of over 24 atoms, and those with Pr, Nd or a noble gas.", "properties": {"valence offset": {"bar": "missed, with a mean error in a change of 0.92 eV, against a bar of 0.35 and 1.76 for predicting no change", "least_change_taken_as_resolved": "0.95 eV"}, "conduction offset": {"bar": "missed, with a mean error in a change of 0.70 eV, against a bar of 0.35 and 1.42 for predicting no change", "least_change_taken_as_resolved": "0.95 eV"}}}, "known_limit": "Our DFT code often warns that a k-mesh, which is shifted off Γ, lacks the crystal's symmetry. For 107 bulk crystals with that warning, the HSE06 gaps were within 0.1 eV of VASP's. Its effect on the slabs is untested.", "warnings": ["Nothing tests how far the two crystals would react in time, or whether this interface could be grown. Other faces, endings or oxygen contents can give very different values."], "caution": "Some of these results are doubtful; see the notes after them.", "substrate": {"formula": "ZnSe", "space_group": "F-43m", "lattice_lengths_A": [5.645, 5.645, 5.645], "face": "(110)", "cells_in_the_ending": 1, "outer_planes_before_relaxing": "ZnSe, ZnSe at 2.0 Å", "on_the_relaxed_bare_face": "each element's outermost atom lies at a depth of 0.0 Å for Se and 0.6 Å for Zn", "hse06_gap_eV": 2.34, "r2scan_rvv10_gap_without_spin_orbit_coupling_eV": 1.87, "spin_orbit_coupling_included": true, "bare_ionisation_energy_eV": 6.18, "bare_electron_affinity_eV": 3.84}, "film": {"formula": "K2PtCl6", "space_group": "Fm-3m", "lattice_lengths_A": [9.662, 9.662, 9.662], "face": "(110)", "cells_in_the_ending": 1, "outer_planes_before_relaxing": "Cl₂, K₂PtCl₂ at 1.6 Å (the cut goes through a plane of Cl₄, and leaves it partly filled, with Cl₂)", "on_the_relaxed_bare_face": "each element's outermost atom lies at a depth of 0.0 Å for Cl, 1.6 Å for Pt and 1.7 Å for K", "note": "The lattice lengths are the unstrained crystal's, and the bare levels the strained film's.", "hse06_gap_eV": 2.92, "r2scan_rvv10_gap_without_spin_orbit_coupling_eV": 1.95, "spin_orbit_coupling_included": true, "bare_ionisation_energy_eV": 7.99, "bare_electron_affinity_eV": 5.06}, "fit": "1 cell of K₂PtCl₆(110) on 3 of ZnSe(110), with [1-10] along [1-1-2], in 67.6 Å² and 114 atoms; the film is strained by +1.2% and +1.2% in the plane and −0.6% along its normal", "values": {"valence_offset_eV": -2.39, "conduction_offset_eV": -1.81, "work_of_separation_J_per_m2": 0.11, "shortest_distance_across_A": 2.68, "interface_dipole_eV": -0.58, "alignment": "staggered (type II), with the lower conduction edge in K₂PtCl₆ and the higher valence edge in ZnSe"}, "standard_errors": {"valence_offset_eV": 0.2, "conduction_offset_eV": 0.2, "interface_dipole_eV": 0.2}, "definitions": {"valence_offset_eV": "The film's valence edge less the substrate's.", "conduction_offset_eV": "The film's conduction edge less the substrate's.", "work_of_separation_J_per_m2": "The energy to part the interface into two relaxed slabs, with the film still strained.", "shortest_distance_across_A": "The shortest distance between an atom of the substrate and one of the film.", "interface_dipole_eV": "How far joining raises the film's levels against the substrate's, from where a common vacuum level puts them.", "standard_errors": "Rough allowances for tied endings, a field in a slab, charge in r²SCAN's bands or a semimetal's gap on the k-mesh. They aren't statistical, and leave out the method's own error."}, "search": ["the learned potential PET-MAD, with D3's dispersion, relaxed 32 placings, and has a work of separation of 0.21 J/m² for this one", "ZnSe ends, before relaxing and in one cell of its face, in ZnSe, ZnSe at 2.0 Å", "K₂PtCl₆ ends, before relaxing and in one cell of its face, in Cl₂, K₂PtCl₂ at 1.6 Å (the cut goes through a plane of Cl₄, and leaves it partly filled, with Cl₂)"], "other_endings": [], "bonding": "shortest distance across 2.68 Å (Cl–Zn, the film's atom first); contacts within 1.17 times their covalent radii and 0.7 Å of both atoms' shortest: K–Se 1.5 per nm² at 3.56 Å", "structure": {"cell_A": [[3.991, 5.645, 0.0], [-7.983, 5.645, 0.0], [0.0, 0.0, 53.76]], "symbols": "Zn Se Zn Se Zn Se Zn Se Zn Se Zn Se Zn Se Zn Se Zn Se Zn Se Zn Se Zn Se Zn Se Zn Se Zn Se Zn Se Zn Se Zn Se Zn Se Zn Se Zn Se Zn Se Zn Se Zn Se Zn Se Zn Se Zn Se Zn Se Zn Se Zn Se Cl Cl K K Pt Cl Cl Cl Cl Cl Cl K K Pt Cl Cl Cl Cl Cl Cl K K Pt Cl Cl Cl Cl Cl Cl K K Pt Cl Cl Cl Cl Cl Cl K K Pt Cl Cl Cl Cl Cl Cl K K Pt Cl Cl Cl Cl", "substrate_atoms": 60, "positions_from_the_learned_potential_A": [[-2.0, 8.88, 7.42], [-3.99, 4.36, 6.79], [-3.99, 5.63, 8.85], [-2.0, 7.05, 8.96], [-1.99, 8.48, 10.95], [-3.99, 9.9, 10.91], [-3.99, 5.64, 12.92], [-2.0, 7.06, 12.92], [-2.0, 8.47, 14.92], [-3.99, 9.88, 14.92], [-3.99, 5.64, 16.91], [-2.0, 7.06, 16.91], [-2.0, 8.47, 18.91], [-3.99, 9.88, 18.91], [-4.01, 5.69, 20.86], [-2.0, 7.08, 20.93], [-2.01, 8.41, 23.07], [-4.0, 9.88, 22.98], [-3.93, 5.95, 24.36], [-1.97, 7.05, 25.09], [1.99, 3.24, 7.42], [-3.99, 10.0, 6.79], [-3.99, 11.28, 8.85], [-5.99, 7.05, 8.96], [2.0, 2.83, 10.95], [0.0, 4.25, 10.91], [0.0, 0.0, 12.92], [-5.99, 7.06, 12.92], [2.0, 2.82, 14.92], [0.0, 4.23, 14.92], [0.0, 0.0, 16.91], [-5.99, 7.06, 16.91], [2.0, 2.82, 18.91], [0.0, 4.23, 18.91], [-3.97, 11.25, 20.95], [-6.0, 7.08, 20.91], [-5.99, 8.44, 22.99], [0.04, 4.26, 22.88], [-0.09, 0.4, 24.64], [-5.92, 7.05, 24.96], [-2.0, 3.24, 7.42], [-0.0, 4.36, 6.79], [0.0, 5.63, 8.85], [2.0, 7.05, 8.96], [-1.99, 2.83, 10.95], [-3.99, 4.25, 10.91], [0.0, 5.64, 12.92], [-2.0, 1.41, 12.92], [-2.0, 2.82, 14.92], [-3.99, 4.23, 14.92], [0.0, 5.64, 16.91], [2.0, 7.06, 16.91], [-2.0, 2.82, 18.91], [-3.99, 4.23, 18.91], [0.0, 5.67, 20.91], [-1.97, 1.4, 20.87], [-1.98, 2.87, 22.83], [-4.02, 4.19, 22.78], [0.12, 5.86, 24.73], [-2.05, 1.74, 24.9], [-0.61, 8.63, 46.97], [-2.65, 5.74, 46.97], [0.17, 5.91, 45.22], [-3.43, 8.45, 45.21], [-3.62, 4.36, 45.37], [-5.53, 5.71, 45.35], [-1.71, 3.01, 45.36], [-2.68, 5.69, 43.69], [-0.57, 8.66, 43.7], [1.43, 3.02, 43.69], [3.31, 5.7, 43.68], [-5.62, 5.77, 41.98], [-1.64, 2.94, 41.99], [2.37, 4.36, 42.02], [0.46, 5.7, 41.99], [-3.71, 8.66, 41.99], [3.32, 5.71, 40.37], [1.41, 3.0, 40.38], [-0.58, 8.65, 40.26], [-2.67, 5.72, 40.25], [0.36, 5.77, 38.62], [-3.62, 8.59, 38.62], [-3.62, 4.36, 38.62], [-5.53, 5.71, 38.62], [-1.72, 3.0, 38.62], [-2.67, 5.71, 36.98], [-0.58, 8.64, 36.98], [1.41, 3.01, 36.86], [3.31, 5.72, 36.86], [-5.62, 5.77, 35.22], [-1.63, 2.94, 35.22], [2.36, 4.36, 35.22], [0.46, 5.71, 35.22], [-3.72, 8.65, 35.22], [3.32, 5.71, 33.58], [1.41, 3.0, 33.58], [-0.58, 8.65, 33.47], [-2.67, 5.72, 33.46], [0.37, 5.73, 31.95], [-3.57, 8.48, 32.06], [-3.7, 4.41, 31.81], [-5.57, 5.81, 31.98], [-1.84, 3.0, 31.69], [-2.78, 5.79, 30.14], [-0.82, 8.82, 30.15], [0.9, 3.1, 29.68], [3.35, 5.16, 30.28], [-5.77, 5.92, 28.89], [-1.82, 3.26, 28.29], [2.18, 4.54, 28.37], [0.66, 6.26, 28.8], [-4.25, 8.47, 27.99], [-0.31, 0.26, 27.2], [0.78, 4.12, 26.47]], "relaxed_positions_A": [[-2.0, 8.88, 7.42], [-3.99, 4.36, 6.79], [-3.99, 5.63, 8.85], [-2.0, 7.05, 8.96], [-1.99, 8.48, 10.95], [-3.99, 9.9, 10.91], [-3.99, 5.64, 12.92], [-2.0, 7.06, 12.92], [-2.0, 8.47, 14.92], [-3.99, 9.88, 14.92], [-3.99, 5.64, 16.91], [-2.0, 7.06, 16.91], [-2.0, 8.47, 18.91], [-3.99, 9.88, 18.91], [-4.01, 5.69, 20.85], [-2.0, 7.08, 20.95], [-2.01, 8.4, 23.06], [-4.01, 9.86, 22.96], [-3.92, 5.96, 24.36], [-1.97, 7.08, 25.13], [1.99, 3.24, 7.42], [-3.99, 10.0, 6.79], [-3.99, 11.28, 8.85], [-5.99, 7.05, 8.96], [2.0, 2.83, 10.95], [0.0, 4.25, 10.91], [0.0, 0.0, 12.92], [-5.99, 7.06, 12.92], [2.0, 2.82, 14.92], [0.0, 4.23, 14.92], [0.0, 0.0, 16.91], [-5.99, 7.06, 16.91], [2.0, 2.82, 18.91], [0.0, 4.23, 18.91], [-3.97, 11.25, 20.93], [-6.01, 7.08, 20.93], [-5.99, 8.42, 23.01], [0.04, 4.25, 22.89], [-0.08, 0.38, 24.56], [-5.93, 7.02, 25.01], [-2.0, 3.24, 7.42], [-0.0, 4.36, 6.79], [0.0, 5.63, 8.85], [2.0, 7.05, 8.96], [-1.99, 2.83, 10.95], [-3.99, 4.25, 10.91], [0.0, 5.64, 12.92], [-2.0, 1.41, 12.92], [-2.0, 2.82, 14.92], [-3.99, 4.23, 14.92], [0.0, 5.64, 16.91], [2.0, 7.06, 16.91], [-2.0, 2.82, 18.91], [-3.99, 4.23, 18.91], [0.0, 5.67, 20.89], [-1.97, 1.4, 20.88], [-1.98, 2.87, 22.81], [-4.02, 4.19, 22.78], [0.08, 5.92, 24.63], [-2.04, 1.72, 24.89], [-0.64, 8.65, 46.99], [-2.69, 5.75, 46.99], [0.14, 5.92, 45.23], [-3.46, 8.46, 45.22], [-3.65, 4.37, 45.38], [-5.56, 5.72, 45.36], [-1.75, 3.02, 45.37], [-2.71, 5.7, 43.7], [-0.61, 8.67, 43.71], [1.39, 3.03, 43.7], [3.27, 5.71, 43.69], [-5.65, 5.78, 42.0], [-1.67, 2.96, 42.0], [2.33, 4.37, 42.03], [0.43, 5.71, 42.0], [-3.74, 8.68, 42.0], [3.28, 5.72, 40.38], [1.38, 3.01, 40.39], [-0.61, 8.66, 40.27], [-2.71, 5.73, 40.26], [0.33, 5.78, 38.63], [-3.65, 8.6, 38.63], [-3.66, 4.37, 38.63], [-5.56, 5.72, 38.63], [-1.75, 3.01, 38.63], [-2.7, 5.72, 36.99], [-0.62, 8.66, 36.99], [1.38, 3.02, 36.87], [3.28, 5.73, 36.87], [-5.66, 5.78, 35.23], [-1.66, 2.96, 35.23], [2.33, 4.37, 35.23], [0.43, 5.72, 35.23], [-3.75, 8.66, 35.23], [3.28, 5.72, 33.59], [1.38, 3.01, 33.6], [-0.61, 8.66, 33.48], [-2.71, 5.73, 33.47], [0.35, 5.72, 31.87], [-3.59, 8.47, 31.96], [-3.72, 4.41, 31.83], [-5.58, 5.82, 31.96], [-1.87, 3.01, 31.74], [-2.78, 5.76, 30.17], [-0.83, 8.82, 30.19], [0.89, 3.12, 29.75], [3.35, 5.22, 30.34], [-5.78, 5.92, 28.8], [-1.73, 3.22, 28.11], [2.19, 4.56, 28.43], [0.67, 6.29, 28.8], [-4.23, 8.5, 28.12], [-0.34, 0.26, 27.23], [0.89, 4.08, 26.53]], "largest_force_eV_per_A": 0.02}, "notes_on_the_results": {"warnings": ["K₂PtCl₆'s bare levels, and so the dipole, are those of its partly filled plane, and may be far from a real surface's. So may the line-up, where the crystals hardly bond.", "In r²SCAN's narrower gaps the two crystals' bands overlap, so charge that passes between them may make the offsets too small.", "The joined cell has rearranged, moving an atom of Cl in K₂PtCl₆ by 1.2 Å, and another search could end elsewhere."]}, "run_times": ["structure search with the learned potential PET-MAD and D3 (114 atoms): 302 s on 16 vCPUs (AMD EPYC).", "r²SCAN+rVV10 potentials and edges of a bulk crystal in our DFT code, 2 runs (2 to 9 atoms): 5 to 11 s each on 16 vCPUs (AMD EPYC, Intel Xeon).", "HSE06 band edges of a bulk crystal in our DFT code, 2 runs (2 to 9 atoms): 6 to 14 s each on 16 vCPUs (AMD EPYC).", "r²SCAN+rVV10 relaxation of a slab in our DFT code, 3 runs (54 to 114 atoms): 19 to 436 s each on 16 vCPUs (AMD EPYC, Intel Xeon).", "r²SCAN+rVV10 single point of a slab in our DFT code, 3 runs (54 to 114 atoms): 18 to 147 s each on 16 vCPUs (AMD EPYC, Intel Xeon)."]}